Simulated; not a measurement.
{"material": "P6₃/mcm Y₅Si₃(0001) on Pnma GeS(100)", "family": "metals on semiconductors and insulators", "design": {"substrate": "GeS", "film": "Y5Si3", "fit": 1}, "method": "One abrupt interface between two stoichiometric slabs in vacuum, at 0 K, with the film strained to the substrate. Indices are on the axes of each space group's standard setting. Each crystal was relaxed beforehand in r²SCAN+rVV10 in VASP. The learned potential PET-MAD ranked its faces and endings, and with D3 chose the arrangement, and but for magnetic metals and some other magnets set the film's thinning and inner displacements and each slab's far face, which DFT holds as they are. r²SCAN+rVV10 in our DFT code (PAW, 480 eV, dipole correction) relaxed up to 6 Å on each side of the interface, and the same atoms of each slab alone, for up to three pairs of endings. The values are those of the pair with the highest work of separation less the cost of its two cuts, which is the potential's less what the bare slabs gain in DFT. Band edges are those of the unstrained bulk crystals in HSE06, plus any spin–orbit shift from r²SCAN in VASP, lined up by the atoms' potentials in each slab's middle, and followed to the interface along any field there.", "check_against_measurements": {"summary": "The barriers were compared with published measurements on 249 pairs, whatever face was measured and with a pair's two barriers related by its measured gap, and were 0.45 eV off for electrons and 0.53 for holes (root mean square), with the largest misses on wide gaps. Their differences between two substrates under one metal beat predicting none, though for electrons only narrowly without the gaps of over 5 eV, but those between two metals on one substrate didn't: they were 0.44 eV off against 0.38, though 70% of those measured at 0.2 eV or more had the right sign. The works were compared with those of 62 pairs, mostly from liquid drops on ceramics or glass and then raised by 28% (the median by which the solid metals' calculated surface energies exceed their liquids' measured surface tensions), and were 0.76 J/m² too high on average, most of all on nitrides, SiC and diamond, and their differences were worse than predicting none (1.04 against 0.54 J/m²). The dipole is unchecked. Where two metals' barriers were calculated to differ by 0.65 eV or more, the measured difference was typically a third of that, so a ranking of metals is the calculation's, and may not hold in real contacts. The 25 electron barriers that were calculated at 0.6 eV or less, with 1.5 eV or more for holes, were 0.5 eV too low on average. About a fifth of the library was added after this comparison: most of its magnets, ordered alloys and semimetals, every crystal of over 24 atoms, and those with Pr, Nd or a noble gas. Eleven electron barriers with those metals, seven of them Cr's, were then 0.77 eV off, or 0.43 without Cr on BN, which was 2.2 eV too low. Three more were stopped unfinished.", "properties": {"electron barrier": {"bar": "missed, with an error in a change of substrate of 0.63 eV, against a bar of 0.40 and 1.31 for predicting no change", "least_change_taken_as_resolved": "0.65 eV"}, "hole barrier": {"bar": "missed, with an error in a change of substrate of 0.80 eV, against a bar of 0.40 and 1.71 for predicting no change", "least_change_taken_as_resolved": "0.8 eV"}}, "failed": {"a barrier's change between two metals on one substrate": "an error of 0.44 eV, against a bar of 0.40 and 0.38 for predicting no change", "work of separation": "an error in a change of 1.04 J/m², against a bar of 0.45 and 0.54 for predicting no change"}}, "known_limit": "Against measurements of liquid metals on crystals with a gap, this method's works of separation did worse than predicting no change. They are those of ideal, clean faces, and can be many times the measured ones, above all on diamond, SiC and nitrides.", "warnings": ["Nothing tests how far the two crystals would react in time, or whether this interface could be grown. Other faces, endings or oxygen contents can give very different values."], "caution": "Some of these results are doubtful; see the notes after them.", "substrate": {"formula": "GeS", "space_group": "Pnma", "lattice_lengths_A": [10.519, 3.602, 4.409], "face": "(100)", "cells_in_the_ending": 1, "outer_planes_before_relaxing": "GeS, GeS at 2.5 Å", "on_the_relaxed_bare_face": "each element's outermost atom lies at a depth of 0.0 Å for Ge and 0.3 Å for S", "hse06_gap_eV": 1.69, "r2scan_rvv10_gap_without_spin_orbit_coupling_eV": 1.3, "spin_orbit_coupling_included": true, "bare_ionisation_energy_eV": 5.16, "bare_electron_affinity_eV": 3.47}, "film": {"formula": "Y5Si3", "space_group": "P6_3/mcm", "lattice_lengths_A": [8.437, 8.437, 6.378], "face": "(0001)", "cells_in_the_ending": 1, "outer_planes_before_relaxing": "Y₂, Y₃Si₃ at 1.6 Å", "on_the_relaxed_bare_face": "each element's outermost atom lies at a depth of 0.0 Å for Y and 1.4 Å for Si", "note": "The lattice lengths are the unstrained crystal's, and the bare levels the strained film's.", "bare_work_function_eV": 2.38}, "fit": "1 cell of Y₅Si₃(0001) on 4 of GeS(100), with [1-210] along [021], in 63.5 Å² and 112 atoms; the film is strained by +4.5% and −1.4% in the plane and −0.9% along its normal", "values": {"electron_barrier_eV": 0.96, "hole_barrier_eV": 0.73, "work_of_separation_J_per_m2": 2.45, "shortest_distance_across_A": 2.33, "interface_dipole_eV": -2.05}, "standard_errors": {}, "definitions": {"electron_barrier_eV": "The substrate's conduction edge less the Fermi level.", "hole_barrier_eV": "The Fermi level less the substrate's valence edge.", "work_of_separation_J_per_m2": "The energy to part the interface into two relaxed slabs, with the film still strained.", "shortest_distance_across_A": "The shortest distance between an atom of the substrate and one of the film.", "interface_dipole_eV": "How far joining raises the film's levels against the substrate's, from where a common vacuum level puts them."}, "search": ["the learned potential PET-MAD, with D3's dispersion, relaxed 48 placings of 3 pairs of endings, and has a work of separation of 2.31 J/m² for this one", "GeS ends, before relaxing and in one cell of its face, in GeS, GeS at 2.5 Å", "Y₅Si₃ ends, before relaxing and in one cell of its face, in Y₂, Y₃Si₃ at 1.6 Å"], "other_endings": ["in the same DFT with Y₅Si₃ ending in Y, Y₃Si₃ at 1.6 Å (the cut goes through a plane of Y₂, and leaves it partly filled, with Y), which ranks 0.48 J/m² behind: electron barrier 0.55 eV, hole barrier 1.14 eV, dipole −1.54 eV and work of separation 1.98 J/m², with a bare work function of 2.49 eV for Y₅Si₃ and Si–Ge nearest across (its joined cell's furthest atom, of Ge, moved 2.71 Å; less sure, for a rearranged joined cell and the start of a reaction or of mixing)", "in the same DFT with Y₅Si₃ ending in Y₃Si₃, Y₂ at 1.6 Å, which ranks 1.08 J/m² behind: electron barrier 0.92 eV, hole barrier 0.77 eV, dipole −0.63 eV and work of separation 1.38 J/m², with a bare work function of 3.75 eV for Y₅Si₃ and Si–Ge nearest across (its joined cell's furthest atom, of Ge, moved 1.28 Å; less sure, for a rearranged joined cell)"], "bonding": "shortest distance across 2.33 Å (Si–Ge, the film's atom first); contacts within 1.17 times their covalent radii and 0.7 Å of both atoms' shortest: Si–Ge 3.1 per nm² at 2.33–2.51 Å, Y–S 11.0 per nm² at 2.65–2.75 Å, Y–Ge 9.4 per nm² at 2.82–3.04 Å", "structure": {"cell_A": [[7.204, 4.409, 0.0], [-7.204, 4.409, 0.0], [0.0, 0.0, 50.4]], "symbols": "Ge S S Ge Ge S S Ge Ge S S Ge Ge S S Ge Ge S S Ge Ge S S Ge Ge S S Ge Ge S S Ge Ge S S Ge Ge S S Ge Ge S S Ge Ge S S Ge Ge S S Ge Ge S S Ge Ge S S Ge Ge S S Ge Ge S S Ge Ge S S Ge Ge S S Ge Ge S S Ge Y Y Y Si Si Si Y Y Y Y Y Si Si Si Y Y Y Y Y Si Si Si Y Y Y Y Y Si Si Si Y Y", "substrate_atoms": 80, "positions_from_the_learned_potential_A": [[-0.9, 7.06, 6.97], [4.5, 4.25, 7.28], [-0.9, 6.47, 9.31], [-2.7, 4.87, 9.61], [-0.9, 8.24, 12.33], [-2.7, 6.64, 12.63], [-0.9, 4.44, 14.7], [-2.7, 6.03, 14.99], [-0.9, 7.19, 17.59], [4.5, 4.38, 17.89], [-0.9, 6.58, 19.96], [-2.7, 4.99, 20.25], [-0.9, 8.24, 22.85], [-2.7, 6.64, 23.15], [-0.9, 4.44, 25.22], [-2.7, 6.03, 25.51], [-0.9, 7.08, 28.15], [4.47, 4.31, 28.49], [-0.9, 6.71, 30.63], [-2.93, 3.92, 31.86], [2.7, 2.65, 6.97], [0.9, 4.25, 7.28], [2.7, 2.06, 9.31], [-6.3, 4.87, 9.61], [2.7, 3.83, 12.33], [0.9, 2.24, 12.63], [-4.5, 4.44, 14.7], [0.9, 1.63, 14.99], [2.7, 2.78, 17.59], [0.9, 4.38, 17.89], [2.7, 2.17, 19.96], [0.9, 0.58, 20.25], [2.7, 3.83, 22.85], [0.9, 2.24, 23.15], [-4.5, 4.44, 25.22], [0.9, 1.63, 25.51], [2.48, 2.91, 28.18], [0.85, 4.55, 28.4], [2.1, 2.22, 30.64], [0.36, 0.26, 30.73], [2.7, 7.06, 6.97], [-6.3, 4.25, 7.28], [2.7, 6.47, 9.31], [0.9, 4.87, 9.61], [-4.5, 3.83, 12.33], [0.9, 6.64, 12.63], [2.7, 4.44, 14.7], [0.9, 6.03, 14.99], [-4.5, 2.78, 17.59], [-6.3, 4.38, 17.89], [2.7, 6.58, 19.96], [0.9, 4.99, 20.25], [-4.5, 3.83, 22.85], [0.9, 6.64, 23.15], [2.7, 4.44, 25.22], [0.9, 6.03, 25.51], [-4.29, 2.9, 28.18], [-6.28, 4.3, 28.49], [3.29, 6.63, 30.65], [1.13, 3.92, 31.86], [-0.9, 2.65, 6.97], [-2.7, 4.25, 7.28], [-0.9, 2.06, 9.31], [4.51, 4.87, 9.61], [-0.9, 3.83, 12.33], [-2.7, 2.24, 12.63], [6.3, 4.44, 14.7], [4.5, 6.03, 14.99], [-0.9, 2.78, 17.59], [-2.7, 4.38, 17.89], [-0.9, 2.17, 19.96], [4.5, 4.99, 20.25], [-0.9, 3.83, 22.85], [-2.7, 2.24, 23.15], [6.3, 4.44, 25.22], [4.5, 6.03, 25.51], [-0.9, 3.21, 27.68], [-2.65, 4.54, 28.4], [-0.9, 2.68, 32.48], [5.05, 4.66, 30.73], [-2.85, 3.46, 43.36], [6.3, 4.32, 43.43], [1.04, 3.46, 43.36], [-5.41, 5.08, 43.31], [-0.9, 5.53, 43.36], [3.6, 5.08, 43.31], [-3.26, 6.7, 42.13], [1.45, 6.7, 42.13], [0.91, 1.18, 40.4], [-0.9, 4.48, 40.4], [4.5, 5.59, 40.4], [-3.71, 3.96, 40.41], [-0.9, 7.69, 40.44], [1.91, 3.96, 40.42], [1.48, 6.69, 38.86], [-3.28, 6.69, 38.85], [-2.68, 3.35, 37.3], [6.3, 4.53, 37.25], [0.89, 3.36, 37.31], [-5.27, 4.98, 37.24], [-0.9, 5.68, 37.3], [3.47, 4.98, 37.24], [-3.31, 6.7, 35.68], [1.5, 6.71, 35.69], [0.85, 1.24, 34.12], [-0.9, 4.52, 34.48], [4.53, 5.63, 34.07], [-3.83, 4.05, 34.18], [-0.9, 7.69, 34.29], [2.02, 4.05, 34.19], [1.2, 6.77, 32.32], [-3.02, 6.76, 32.32]], "relaxed_positions_A": [[-0.9, 7.06, 6.97], [4.5, 4.25, 7.28], [-0.9, 6.47, 9.31], [-2.7, 4.87, 9.61], [-0.9, 8.24, 12.33], [-2.7, 6.64, 12.63], [-0.9, 4.44, 14.7], [-2.7, 6.03, 14.99], [-0.9, 7.19, 17.59], [4.5, 4.38, 17.89], [-0.9, 6.58, 19.96], [-2.7, 4.99, 20.25], [-0.9, 8.24, 22.85], [-2.7, 6.64, 23.15], [-0.9, 4.44, 25.22], [-2.7, 6.03, 25.51], [-0.95, 7.05, 28.16], [4.44, 4.31, 28.41], [-0.89, 6.64, 30.54], [-3.68, 4.42, 32.94], [2.7, 2.65, 6.97], [0.9, 4.25, 7.28], [2.7, 2.06, 9.31], [-6.3, 4.87, 9.61], [2.7, 3.83, 12.33], [0.9, 2.24, 12.63], [-4.5, 4.44, 14.7], [0.9, 1.63, 14.99], [2.7, 2.78, 17.59], [0.9, 4.38, 17.89], [2.7, 2.17, 19.96], [0.9, 0.58, 20.25], [2.7, 3.83, 22.85], [0.9, 2.24, 23.15], [-4.5, 4.44, 25.22], [0.9, 1.63, 25.51], [2.44, 2.99, 28.04], [0.84, 4.68, 28.29], [2.08, 2.27, 30.42], [0.26, 0.36, 30.59], [2.7, 7.06, 6.97], [-6.3, 4.25, 7.28], [2.7, 6.47, 9.31], [0.9, 4.87, 9.61], [-4.5, 3.83, 12.33], [0.9, 6.64, 12.63], [2.7, 4.44, 14.7], [0.9, 6.03, 14.99], [-4.5, 2.78, 17.59], [-6.3, 4.38, 17.89], [2.7, 6.58, 19.96], [0.9, 4.99, 20.25], [-4.5, 3.83, 22.85], [0.9, 6.64, 23.15], [2.7, 4.44, 25.22], [0.9, 6.03, 25.51], [-4.3, 2.94, 28.09], [-6.32, 4.28, 28.39], [3.39, 6.9, 30.43], [1.06, 3.81, 31.83], [-0.9, 2.65, 6.97], [-2.7, 4.25, 7.28], [-0.9, 2.06, 9.31], [4.51, 4.87, 9.61], [-0.9, 3.83, 12.33], [-2.7, 2.24, 12.63], [6.3, 4.44, 14.7], [4.5, 6.03, 14.99], [-0.9, 2.78, 17.59], [-2.7, 4.38, 17.89], [-0.9, 2.17, 19.96], [4.5, 4.99, 20.25], [-0.9, 3.83, 22.85], [-2.7, 2.24, 23.15], [6.3, 4.44, 25.22], [4.5, 6.03, 25.51], [-0.94, 3.32, 27.64], [-2.69, 4.7, 28.22], [-0.75, 2.43, 32.55], [4.85, 5.1, 30.59], [-2.73, 3.26, 43.44], [6.42, 4.13, 43.51], [1.16, 3.26, 43.44], [-5.29, 4.89, 43.39], [-0.79, 5.34, 43.44], [3.72, 4.88, 43.39], [-3.14, 6.51, 42.21], [1.57, 6.51, 42.21], [1.02, 0.99, 40.48], [-0.79, 4.29, 40.47], [4.61, 5.4, 40.48], [-3.6, 3.77, 40.49], [-0.79, 7.5, 40.51], [2.02, 3.77, 40.5], [1.59, 6.5, 38.93], [-3.17, 6.5, 38.93], [-2.5, 3.1, 37.52], [6.42, 4.3, 37.32], [0.98, 3.14, 37.31], [-5.09, 4.74, 37.09], [-0.8, 5.52, 37.37], [3.56, 4.75, 37.35], [-3.15, 6.68, 35.66], [1.45, 6.36, 35.71], [1.04, 1.09, 34.06], [-1.01, 4.46, 34.28], [4.66, 5.65, 34.26], [-3.73, 3.81, 35.18], [-0.79, 7.59, 34.19], [2.16, 4.0, 34.08], [1.28, 6.74, 32.08], [-3.01, 7.03, 32.08]], "largest_force_eV_per_A": 0.051}, "notes_on_the_results": {"warnings": ["The joined cell has rearranged, moving an atom of Ge in GeS by 2.4 Å, and another search could end elsewhere.", "The crystals have begun to react or mix, and the values include that. These atoms have lost at least half of their shortest bonds to their own crystal, and are bonded to the other: 1 Ge of GeS (from S to Si)."]}, "run_times": ["structure search with the learned potential PET-MAD and D3 (112 atoms): 256 s on 16 vCPUs (Intel Xeon).", "r²SCAN+rVV10 potentials and edges of a bulk crystal in our DFT code (8 atoms): 6 s on 16 vCPUs (Intel Xeon).", "HSE06 band edges of a bulk crystal in our DFT code (8 atoms): 6 s on 16 vCPUs (AMD EPYC).", "r²SCAN+rVV10 relaxation of a slab in our DFT code, 7 runs (32 to 112 atoms): 57 to 453 s each on 16 vCPUs (Intel Xeon).", "r²SCAN+rVV10 single point of a slab in our DFT code, 7 runs (32 to 112 atoms): 41 to 647 s each on 16 vCPUs (Intel Xeon)."]}